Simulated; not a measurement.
{"series": "Selective deposition: each precursor on a layer of OctPO₃H₂ [octylphosphonic acid] on bare W(110)", "what_changes": "the precursor", "about": "These values are gathered from the members' own records, and the series may have further members that aren't given here. A pair of members is compared in the methods that have both. The methods disagree on it if two put it in opposite orders, each by more than any stated margin, and it's otherwise too close to tell if one is within that margin. Signs are counted likewise. A percentage is null where the mean size is within the margin. Agreement between methods doesn't show that they're right.", "quantities": [{"quantity": "the whole precursor's adsorption energy on the full layer, in eV", "methods_and_checks": ["Plane-wave PAW DFT on slabs in the DFT code. Learned potentials proposed the structures, r²SCAN+rVV10 converged them, and any other method is a single point on those. Energies have no zero-point terms. Each member has the fastest of its searched reactions, by transition-state theory at 250 °C and 10 Pa, so the sort can change along the series. A product can fall back until its by-product leaves, or until a further step uses it up, which is assumed to take a second. An H atom that splits off an arriving molecule on a metal is assumed not to return. The layer is one packing in a small periodic cell, on an ideal slab, and a missing molecule repeats in every cell. A real layer has a range of gaps, and boundaries and dirt, and can spread aside to make room. A co-reactant can also change it, as by hydrolysing a silane's remaining ligands. So these numbers don't say whether a real film grows. No barrier in a layer has been checked against a measurement. Forty cases on layers were searched again, from another seed and with twice the effort. In r²SCAN+rVV10, 76 bound states moved by 0.06 eV on average (5% of the binding), and three were lower by 0.2 to 0.9 eV. 126 reactions' tops moved by 0.15 eV (13% of their mean distance from the gas's level): 12 were lower by 0.2 to 1.3 eV, and 14 higher by 0.2 to 1.0. So the fastest rate at 250 °C moved over a hundredfold on 17 of 75 faces. Both searches share their potentials and their rules for sites, and can miss the same path. These are calculated steps on ideal slabs, and no forecast of whether or where a film grows, even where the methods agree. A rule that we built on such steps called 22 of 50 published cases of selective deposition rightly (44%), where always saying “no selectivity” gets 25."], "members": [{"member": "HfCl₄ [hafnium tetrachloride]", "r²SCAN+rVV10": -0.47, "rev-vdW-DF2": -0.44, "optB88-vdW": -0.65}]}, {"quantity": "the energy of the fastest reaction's top on the full layer, from the reactants, in eV"}, {"quantity": "the whole precursor's adsorption energy on the layer with one molecule missing, in eV", "methods_and_checks": ["Plane-wave PAW DFT on slabs in the DFT code. Learned potentials proposed the structures, r²SCAN+rVV10 converged them, and any other method is a single point on those. Energies have no zero-point terms. Each member has the fastest of its searched reactions, by transition-state theory at 250 °C and 10 Pa, so the sort can change along the series. A product can fall back until its by-product leaves, or until a further step uses it up, which is assumed to take a second. An H atom that splits off an arriving molecule on a metal is assumed not to return. The layer is one packing in a small periodic cell, on an ideal slab, and a missing molecule repeats in every cell. A real layer has a range of gaps, and boundaries and dirt, and can spread aside to make room. A co-reactant can also change it, as by hydrolysing a silane's remaining ligands. So these numbers don't say whether a real film grows. No barrier in a layer has been checked against a measurement. Forty cases on layers were searched again, from another seed and with twice the effort. In r²SCAN+rVV10, 76 bound states moved by 0.06 eV on average (5% of the binding), and three were lower by 0.2 to 0.9 eV. 126 reactions' tops moved by 0.15 eV (13% of their mean distance from the gas's level): 12 were lower by 0.2 to 1.3 eV, and 14 higher by 0.2 to 1.0. So the fastest rate at 250 °C moved over a hundredfold on 17 of 75 faces. Both searches share their potentials and their rules for sites, and can miss the same path. These are calculated steps on ideal slabs, and no forecast of whether or where a film grows, even where the methods agree. A rule that we built on such steps called 22 of 50 published cases of selective deposition rightly (44%), where always saying “no selectivity” gets 25."], "members": [{"member": "HfCl₄ [hafnium tetrachloride]", "r²SCAN+rVV10": -0.39, "rev-vdW-DF2": -0.35, "optB88-vdW": -0.5}]}, {"quantity": "the energy of the fastest reaction's top on the layer with one molecule missing, from the reactants, in eV"}]}